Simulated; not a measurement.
{"title": "Ordered monolayers of R–OH (R = octadecyl) on bare β-Ga₂O₃(010), rebuilt into ridges", "method": "Plane-wave PAW DFT in VASP 6.6.1, at 0 K with no vibrations. rev-vdW-DF2 relaxed the structures, and r²SCAN+rVV10, optB88-vdW and BEEF-vdW are single points on those. The three vdW-DFs use VASP's recommended PAW datasets at 500 eV, and r²SCAN+rVV10 harder ones at 600 eV. The single points have real-space projectors, a dipole correction and on a metal a finer mesh of k-points than the relaxations. Smearing is Gaussian, of 0.15 eV on a metal and otherwise 0.03, and energies are extrapolated to none. At each density, rigid molecules with extended chains were packed from random starts, the learned potential PET-MAD-S with D3 relaxed and varied the best of those, and DFT relaxed the lowest few. The free molecule is the lowest of up to four conformers, with its chain extended. A second search on the potential began from the lowest arrangements of the heads and their protons that it had found with ethyl tails.", "known_errors": "This kind of calculation missed our marks against measured monolayers, each of which was compared at its measured density, or else at the one with the lowest energy per molecule. For 33 layers the change of work function was off by 0.5 to 0.6 eV (69 to 87%, by the functional), mostly too negative, which is about as poor as guessing one value. Only 8 of those were measured from a clean face, and there rev-vdW-DF2 was off by 0.4 eV (56%). The tilts of 22 were off by 23° (109%), mostly too large. The thicknesses of 13 were off by 18%, and the densities of 18 by 19%, both mostly too small. The energies are unchecked. A second, harder search of 55 random layers found a packing over 0.1 eV lower for 3 of them, by up to 0.3 eV (16%). It moved their changes of work function, which depend strongly on the packing, by about 0.14 eV (12%) on average, and by up to 1.6 eV. Finer k-points moved 16 layers' energies by at most 0.02 eV (0.3% on average). The layer is a perfect crystal with at most three molecules in its cell, on a perfect face. So small a cell can space the heads unevenly, which overstates a layer's crowding. A real layer has disordered chains, domains and pinholes, and may rebuild the face, as thiolates do on Cu, Ag and Au by binding adatoms. The search started from the stated form of the head, with acidic protons free to move, so another form may be lower. No barrier to forming the layer, or to its falling apart, was calculated. The energies leave out the entropy that a gas loses on binding, and any solvent, so they don't by themselves say which density forms. ", "face": {"name": "bare β-Ga₂O₃(010), rebuilt into ridges", "made": "The slab was cut from the bulk crystal, with 6 planes, of which the lowest 2 are held. Its back is bare and relaxed. A wide search with a learned potential then found this form, in which a quarter of the top plane's Ga, each with two O, have moved on top of the rest, in rows, so that no Ga on that side has only three O. In rev-vdW-DF2, in our DFT code and a larger cell, it's 0.9 eV per nm² lower than the relaxed cut. It keeps the lattice constants of r²SCAN+rVV10, and was relaxed again in each layer's own cell.", "caveat": "A layer may bind the face as it was cut so much more strongly as to undo this form, which the search didn't try."}, "molecule": {"formula": "C₁₈H₃₈O", "smiles": "OCCCCCCCCCCCCCCCCCC", "R": "octadecyl"}, "equation": "R–OH → RO* + H*", "notation": "* marks what is on the face, and a negative energy is downhill from the clean face and the gas. The H* is on one of the face's anions. A tilt is from the face's normal, and the thickness runs from the clean face's highest atom to each molecule's highest, both other than H, and is averaged over the cell's molecules. The change of work function is that of the vacuum level over the face, against that under the slab. It leaves out band bending.", "layers": [{"molecules_per_nm²": 4.37, "area_per_molecule_Å²": 22.9, "molecules_in_the_cell": 3, "k_points": "2×3", "energy_of_the_equation_per_molecule_eV": {"rev-vdW-DF2": -2.87, "r²SCAN+rVV10": -3.12, "optB88-vdW": -3.57, "BEEF-vdW": -2.28}, "energy_per_area_in_rev-vdW-DF2_eV_per_nm²": -12.5, "change_of_work_function_eV": {"rev-vdW-DF2": -1.4, "r²SCAN+rVV10": -1.42, "optB88-vdW": -1.4, "BEEF-vdW": -1.36}, "tilt_of_each_tail_degrees": [41, 40, 40], "thickness_Å": 17.7, "gauche_bonds_within_the_cell's_tails": 1, "each_molecule's_bonds_to_the_face_Å": ["O–Ga 1.89, O–Ga 2.01", "O–Ga 1.85", "O–Ga 1.83"], "packings_relaxed_with_the_potential": 480, "DFT's_other_packings_above_it_eV_per_molecule": [0.14, 0.18], "notes_on_the_results": {"doubts": ["One of the face's O has moved by 3.3 Å under the layer, and the values include that change of the face."]}}, {"molecules_per_nm²": 2.91, "area_per_molecule_Å²": 34.4, "molecules_in_the_cell": 2, "k_points": "2×3", "energy_of_the_equation_per_molecule_eV": {"rev-vdW-DF2": -2.92, "r²SCAN+rVV10": -3.15, "optB88-vdW": -3.57, "BEEF-vdW": -2.6}, "energy_per_area_in_rev-vdW-DF2_eV_per_nm²": -8.5, "change_of_work_function_eV": {"rev-vdW-DF2": -1.18, "r²SCAN+rVV10": -1.16, "optB88-vdW": -1.17, "BEEF-vdW": -1.12}, "tilt_of_each_tail_degrees": [58, 59], "thickness_Å": 12.8, "gauche_bonds_within_the_cell's_tails": 0, "each_molecule's_bonds_to_the_face_Å": ["O–Ga 1.82", "O–Ga 1.82"], "packings_relaxed_with_the_potential": 480, "DFT's_other_packings_above_it_eV_per_molecule": [0.03, 0.04]}, {"molecules_per_nm²": 1.46, "area_per_molecule_Å²": 68.7, "molecules_in_the_cell": 1, "k_points": "2×3", "energy_of_the_equation_per_molecule_eV": {"rev-vdW-DF2": -3.35, "r²SCAN+rVV10": -3.77, "optB88-vdW": -4.03, "BEEF-vdW": -2.71}, "energy_per_area_in_rev-vdW-DF2_eV_per_nm²": -4.9, "change_of_work_function_eV": {"rev-vdW-DF2": -1.3, "r²SCAN+rVV10": -1.34, "optB88-vdW": -1.3, "BEEF-vdW": -1.29}, "tilt_of_each_tail_degrees": [74], "thickness_Å": 6.3, "gauche_bonds_within_the_cell's_tails": 0, "each_molecule's_bonds_to_the_face_Å": ["O–Ga 1.94, O–Ga 2.01"], "packings_relaxed_with_the_potential": 240, "DFT's_other_packings_above_it_eV_per_molecule": [0.01], "notes_on_the_results": {"doubts": ["One of the face's Ga has moved by 1.2 Å under the layer, and the values include that change of the face."]}}], "between_the_densities": {"molecules_per_nm²_with_the_lowest_energy_per_molecule": {"rev-vdW-DF2": 1.46, "r²SCAN+rVV10": 1.46, "optB88-vdW": 1.46, "BEEF-vdW": 1.46}, "one_density_is_within_0.05_eV_of_the_lowest_in_every_method": true, "energy_of_each_added_molecule_eV": {"from 1.46 to 2.91 per nm²": {"rev-vdW-DF2": -2.5, "r²SCAN+rVV10": -2.5, "optB88-vdW": -3.1, "BEEF-vdW": -2.5}, "from 2.91 to 4.37 per nm²": {"rev-vdW-DF2": -2.8, "r²SCAN+rVV10": -3.1, "optB88-vdW": -3.6, "BEEF-vdW": -1.6}}, "note": "An added molecule's energy is a small difference between two layers, which magnifies their errors several times."}, "structure_of_one_layer": {"molecules_per_nm²": 4.37, "cell_Å": [[2.884, 11.854, 0.0], [-5.797, 0.0, 0.0], [0.0, 0.0, 54.0]], "atoms_Å": ["Ga -2.88 7.38 1.37 held", "Ga -0.05 4.48 1.37 held", "Ga 1.46 10.06 1.40 held", "Ga -4.38 1.80 1.40 held", "O -1.26 7.88 1.00 held", "O -1.66 3.98 1.00 held", "O 1.37 8.22 1.04 held", "O -4.30 3.64 1.04 held", "O -4.34 0.07 1.01 held", "O 1.42 11.79 1.01 held", "Ga -1.46 0.98 2.49 held", "Ga -1.47 10.88 2.49 held", "Ga -2.79 4.06 2.47 held", "Ga -0.13 7.80 2.47 held", "O 0.07 2.01 2.72 held", "O -2.99 9.85 2.72 held", "O -2.98 2.07 2.68 held", "O 0.05 9.79 2.68 held", "O 0.10 5.85 2.57 held", "O -3.03 6.01 2.57 held", "Ga -2.94 6.92 4.21", "Ga -0.02 4.90 4.22", "Ga 1.55 9.96 4.21", "Ga -4.47 1.92 4.26", "O -1.32 7.79 4.10", "O -1.68 4.11 4.16", "O 1.30 7.97 4.14", "O -4.24 3.90 4.15", "O -1.43 11.83 4.14", "O -1.50 0.02 4.14", "Ga -1.48 1.04 5.71", "Ga -1.46 10.86 5.71", "Ga -2.84 4.05 5.76", "Ga -0.14 7.82 5.61", "O 0.11 1.96 5.73", "O -3.04 2.08 5.72", "O 0.11 9.79 5.66", "O 0.05 5.94 5.76", "O -2.93 5.99 5.81", "Ga -2.83 7.01 7.33", "Ga 0.08 4.96 7.35", "Ga 1.50 10.02 7.10", "Ga -4.48 1.97 7.31", "O -1.28 7.99 7.24", "O -1.54 4.04 7.29", "O -1.51 11.81 7.28", "Ga -1.70 2.87 8.74", "Ga -3.21 -0.20 8.75", "Ga -1.37 5.95 10.24", "Ga 0.01 8.08 8.65", "O -4.24 3.88 7.21", "O 0.08 6.04 8.89", "O -2.89 6.21 9.03", "O 1.40 8.00 7.26", "O -3.01 9.85 5.71", "O -1.56 0.02 7.27", "O -3.14 1.76 8.75", "O -0.18 1.77 8.56", "O 0.53 9.91 8.72", "O -0.66 7.80 10.38", "O -1.35 3.94 10.26", "C -0.48 3.46 11.35", "C -0.61 1.98 11.65", "C -1.97 1.48 12.17", "C -2.04 1.35 13.69", "C -3.27 0.57 14.16", "C -3.30 0.29 15.67", "C -4.51 -0.54 16.10", "C -4.54 -0.84 17.59", "C -5.75 -1.67 18.03", "C -5.78 -1.97 19.53", "C -6.98 -2.80 19.97", "C -7.00 -3.08 21.47", "C -8.20 -3.91 21.92", "C -8.22 -4.19 23.42", "C -9.42 -5.03 23.87", "C -9.45 -5.31 25.37", "C -10.65 -6.15 25.81", "C -10.66 -6.44 27.31", "H -0.75 4.08 12.23", "H 0.57 3.68 11.07", "H -0.28 1.42 10.76", "H 0.17 1.76 12.40", "H -2.18 0.49 11.73", "H -2.79 2.12 11.80", "H -1.13 0.82 14.04", "H -2.01 2.35 14.17", "H -3.31 -0.39 13.62", "H -4.19 1.12 13.87", "H -2.37 -0.24 15.96", "H -3.29 1.25 16.23", "H -5.44 -0.02 15.80", "H -4.51 -1.50 15.53", "H -4.53 0.11 18.16", "H -3.61 -1.37 17.88", "H -5.76 -2.63 17.46", "H -6.68 -1.14 17.74", "H -4.84 -2.50 19.81", "H -5.76 -1.01 20.09", "H -7.00 -3.75 19.41", "H -7.91 -2.27 19.69", "H -6.07 -3.61 21.76", "H -6.98 -2.12 22.03", "H -9.14 -3.38 21.64", "H -8.22 -4.87 21.37", "H -8.21 -3.24 23.98", "H -7.29 -4.72 23.71", "H -10.36 -4.50 23.58", "H -9.43 -5.98 23.31", "H -8.52 -5.84 25.66", "H -9.44 -4.36 25.93", "H -11.58 -5.62 25.53", "H -10.66 -7.10 25.24", "H -9.76 -6.99 27.61", "H -11.54 -7.05 27.60", "H -10.69 -5.51 27.89", "O -4.09 -0.43 10.36", "C -5.29 -1.18 10.41", "C -5.52 -1.61 11.86", "C -6.79 -2.42 12.14", "C -6.91 -2.71 13.64", "C -8.16 -3.48 14.06", "C -8.19 -3.74 15.57", "C -9.41 -4.54 16.05", "C -9.41 -4.80 17.56", "C -10.61 -5.63 18.03", "C -10.61 -5.90 19.53", "C -11.81 -6.74 19.99", "C -11.82 -7.02 21.49", "C -13.02 -7.86 21.94", "C -13.04 -8.14 23.44", "C -14.24 -8.97 23.88", "C -14.27 -9.27 25.38", "C -15.49 -10.09 25.80", "C -15.54 -10.41 27.29", "H -5.26 -2.08 9.75", "H -6.16 -0.59 10.06", "H -4.64 -2.17 12.22", "H -5.53 -0.69 12.47", "H -6.76 -3.37 11.58", "H -7.68 -1.86 11.78", "H -6.01 -3.27 13.96", "H -6.88 -1.75 14.19", "H -8.22 -4.44 13.52", "H -9.07 -2.92 13.78", "H -7.27 -4.28 15.87", "H -8.15 -2.78 16.11", "H -10.33 -3.99 15.77", "H -9.45 -5.50 15.51", "H -9.39 -3.83 18.10", "H -8.47 -5.32 17.84", "H -10.62 -6.59 17.48", "H -11.54 -5.10 17.75", "H -9.67 -6.41 19.81", "H -10.60 -4.94 20.08", "H -11.81 -7.70 19.44", "H -12.74 -6.22 19.70", "H -10.88 -7.53 21.78", "H -11.82 -6.06 22.04", "H -13.96 -7.34 21.65", "H -13.02 -8.81 21.38", "H -13.03 -7.18 23.99", "H -12.10 -8.66 23.73", "H -15.17 -8.45 23.60", "H -14.25 -9.93 23.32", "H -13.35 -9.81 25.67", "H -14.26 -8.32 25.95", "H -16.41 -9.55 25.51", "H -15.51 -11.03 25.22", "H -14.63 -10.96 27.61", "H -16.41 -11.03 27.55", "H -15.59 -9.49 27.90", "O -2.01 6.15 11.94", "C -3.16 5.41 12.34", "C -3.17 5.23 13.85", "C -4.37 4.42 14.32", "C -4.38 4.16 15.82", "C -5.57 3.32 16.27", "C -5.59 3.05 17.77", "C -6.79 2.21 18.21", "C -6.81 1.92 19.70", "C -8.01 1.08 20.14", "C -8.04 0.80 21.64", "C -9.24 -0.03 22.08", "C -9.25 -0.31 23.58", "C -10.45 -1.14 24.04", "C -10.45 -1.42 25.54", "C -11.68 -2.22 25.99", "C -11.71 -2.54 27.48", "C -12.94 -3.35 27.89", "C -12.98 -3.68 29.38", "H -3.18 4.41 11.85", "H -4.08 5.94 12.02", "H -2.23 4.71 14.14", "H -3.15 6.22 14.33", "H -4.40 3.45 13.78", "H -5.30 4.95 14.03", "H -3.44 3.64 16.10", "H -4.37 5.12 16.36", "H -5.58 2.36 15.72", "H -6.51 3.84 15.98", "H -4.66 2.53 18.06", "H -5.59 4.00 18.32", "H -7.73 2.73 17.92", "H -6.79 1.25 17.65", "H -6.81 2.88 20.26", "H -5.88 1.40 19.99", "H -8.02 0.13 19.58", "H -8.95 1.61 19.85", "H -7.10 0.28 21.92", "H -8.03 1.76 22.19", "H -9.25 -0.99 21.53", "H -10.17 0.49 21.80", "H -8.31 -0.84 23.86", "H -9.23 0.65 24.13", "H -11.38 -0.60 23.77", "H -10.47 -2.09 23.48", "H -10.41 -0.47 26.10", "H -9.53 -1.98 25.81", "H -12.60 -1.65 25.73", "H -11.73 -3.16 25.41", "H -10.79 -3.10 27.75", "H -11.67 -1.60 28.07", "H -13.85 -2.78 27.61", "H -12.97 -4.28 27.31", "H -12.10 -4.27 29.69", "H -13.88 -4.26 29.64", "H -12.99 -2.76 29.99", "H -0.58 0.91 8.20", "H -1.04 8.49 10.95", "H -3.82 5.97 9.29"]}, "run_times": ["rev-vdW-DF2 relaxation of a molecule in VASP, with the learned potential PET-MAD-S choosing the steps, 2 runs (57 atoms): 377 to 434 s each on 32 vCPUs (AMD EPYC).", "single points of a molecule in VASP, in rev-vdW-DF2, optB88-vdW, BEEF-vdW (57 atoms): 462 s on 32 vCPUs (AMD EPYC).", "single points of a molecule in VASP, in r²SCAN+rVV10 (57 atoms): 810 s on 32 vCPUs (AMD EPYC).", "search over packings with the learned potential PET-MAD-S and D3, 37 runs (78 to 231 atoms): 425 to 3,895 s each on 32 vCPUs (AMD EPYC, Intel Xeon).", "rev-vdW-DF2 relaxation in VASP, with the learned potential PET-MAD-S choosing the steps, 12 runs (60 to 231 atoms): 585 to 4,388 s each on 32 vCPUs (AMD EPYC, Intel Xeon).", "single points in VASP, in rev-vdW-DF2, optB88-vdW, BEEF-vdW, 4 runs (60 to 231 atoms): 1,374 to 2,893 s each on 32 vCPUs (AMD EPYC, Intel Xeon).", "single points in VASP, in r²SCAN+rVV10, 4 runs (60 to 231 atoms): 4,056 to 11,162 s each on 32 vCPUs (AMD EPYC, Intel Xeon).", "single points in VASP, in rev-vdW-DF2, with spin, 3 runs (117 to 231 atoms): 1,371 to 3,724 s each on 32 vCPUs (AMD EPYC).", "search over packings with the learned potential PET-MAD-S and D3, 19 runs (69 to 117 atoms): 197 to 891 s each on 16 vCPUs (AMD EPYC, Intel Xeon)."]}